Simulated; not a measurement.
{"reaction": "GeCl4 + SiHCl → GeCl3SiHCl2", "what": "Insertion in the gas: SiHCl inserts into the Ge–Cl bond.", "about": "One reaction of two uncharged molecules in the gas. The first is a precursor for atomic layer or chemical vapour deposition, a fragment of one or the product of its earlier exchanges, and the other a co-reactant, etchant, by-product or radical that it may meet. Such reactions run where doses overlap, and are only analogues of those on a surface. The reaction was listed by rule, so the same pair may react faster in another way, and its molecules may never have been made. Each is taken as a monomer, though some, such as BH3 and many of Al's, dimerise. Formulas show which atoms are joined, and no multiple bonds.", "method": {"program": "PySCF 2.15.1, in Gaussian basis sets with density fitting. Elements beyond Kr have scalar-relativistic core potentials, and lighter ones no relativity.", "search": "The learned potential OrbMol-v2 searched each molecule's shapes, conformers and spins. It sought the path from random guesses with the bonds half made, and by drawing the free molecules together, and followed each saddle down on both sides. Isomers of one complex are taken to interconvert freely.", "structures": "The lowest few forms of each molecule and the lowest path's saddles were relaxed in ωB97X-D3(BJ), in def2-TZVP with def2-SVP on C and H. So were that path's intermediates, and the reactants' complex and the deepest one where the potential binds them by over 34 kJ/mol, in one whole spin. That functional also gave the harmonic vibrations (by finite differences), the dipoles, the Mayer bond orders and the Hirshfeld charges, whose free atoms are spherical, spin-restricted Hartree–Fock ones.", "energies": "Single points on those structures in def2-TZVPD, with no counterpoise correction. ωB97M-V is the main method, and each molecule has the spin that is lowest in it. Open shells are unrestricted, and so is a singlet saddle, pair's complex or molecule with a partly filled d shell, where ωB97X-D3(BJ) finds that lower. Those states were tested for stability only in that functional, from which the others start. The d⁰ molecules of Cr, Ru and Os were tested too, unless a doubt says otherwise, but are taken as open shells only where all four functionals prefer that by 8 kJ/mol or more, since exact exchange favours it. Other singlet molecules are restricted and untested. r²SCAN has no exact exchange, and usually puts barriers too low. Spin–orbit coupling is left out, but for the levels of free O, OH and halogen atoms, which are from separate first-order PBE0 runs in our DFT code.", "CCSD(T)": "On restricted Hartree–Fock orbitals with a frozen core, in def2-TZVPP, plus MP2's change on going to def2-QZVPP. It isn't extrapolated to a complete basis. Transition metals' outer s and p shells, and the d shells of Ga to Br and In to I, are correlated in these valence bases with no counterpoise correction, which overbinds their saddles and complexes (by up to 26 kJ/mol, or 39%, in a few tests in MP2).", "thermal_terms": "Ideal gases at 1 bar, of rigid rotors with unscaled harmonic vibrations, each in one conformer. The entropy of modes under about 100 cm⁻¹ is damped by Grimme's formula. All the methods share these terms.", "rates": "Transition-state theory from the free reactants over each saddle, with Eckart's tunnelling. That is in series with their meeting, as hard spheres 5 Å across, and with the products' parting, by detailed balance with such a meeting (or for a single product, with its falling apart at kT/h). They're forward rates, in the limit of high pressure, with any complex in a steady state. An error of 10 kJ/mol changes one eightfold at 300 °C. The shared entropies' error can be tenfold too, and isn't in the spread."}, "known_errors": ["Against measurements on small molecules, ωB97M-V missed three of our five marks. Its reaction enthalpies are off by 7 kJ/mol on average (8%) in 27 cases with no transition metal, which passed, and by 20 (24%) in 14 with one, which missed. Its 16 rates of abstraction are off threefold on average, which passed. Its 12 other rates are off twentyfold, and their changes between like cases by 106%, which missed. The worst are its only two of transition metals: Ti(NMe2)4 with NH3 is ten million times too slow, for no known reason, and Fe(CO)4 with H2, which changes spin, 20,000 times too fast. Its 20 activation energies are off by 7 kJ/mol (42%), which missed. In that order CCSD(T), which lacks that Ti case, is off by 6%, 16%, elevenfold, eightfold and 21%. Four more cases have no calculated rate. Nearly all the rates are of silanes and germanes, and none is of Mo, W, Ru, Rh or Ir, nor of an exchange between centres, a silylation, an addition to an oxo or a transfer of O.", "In 47 random cases with a rate, most of them small, a separate search from other random starts gave one over ten times higher in 1 (2%), by 300,000 times, and over ten times lower in 2.", "DFT refines only the potential's lowest saddle for a stage, unless that fails. "], "molecules": {"GeCl4": {"spin": "singlet", "reacting_bonds": ["Ge–Cl 2.11 Å, order 1.12"], "charges_e": ["Ge +0.42"], "dipole_D": 0.0, "symmetry_number": 12}, "SiHCl": {"spin": "singlet", "dipole_D": 1.05, "symmetry_number": 1}, "GeCl3SiHCl2": {"spin": "singlet", "reacting_bonds": ["Ge–Si 2.36 Å, order 0.84", "Si–Cl 2.03 Å, order 1.22"], "charges_e": ["Ge +0.31", "Si +0.28"], "dipole_D": 1.92, "symmetry_number": 1}}, "the_parted_bond_in_the_product": "Ge–Cl 3.53 Å, order 0.00", "reaction_enthalpy_at_298_K_kJ_mol": {"ωB97M-V": -228.3, "PW6B95-D3(BJ)": -238.1, "PBE0-D3(BJ)": -251.7, "r²SCAN-D4": -255.4, "CCSD(T)": -233.5, "range": "27.1 kJ/mol, 11% of their mean size", "signs": "agree"}, "of_which_zero_point_kJ_mol": 10.6, "reaction_entropy_at_298_K_J_mol_K": -151.3, "ωB97M-V_reaction_free_energy_at_1_bar_kJ_mol": {"100 °C": -170.8, "200 °C": -154.3, "300 °C": -137.8, "400 °C": -121.3}, "paths": [{"whole_spin": "singlet", "tries": 192, "path": "The lowest found. A lower one may exist.", "stages": [{"saddle_between": "the reactants' complex and the product, by descents in DFT", "imaginary_mode_cm-1": "79i", "enthalpy_over_the_free_reactants_at_298_K_kJ_mol": {"ωB97M-V": 4.3, "PW6B95-D3(BJ)": -7.5, "PBE0-D3(BJ)": -15.2, "r²SCAN-D4": -15.0, "CCSD(T)": 11.1, "range": "26.3 kJ/mol, 248% of their mean size", "signs": "differ"}, "of_which_zero_point_kJ_mol": 5.5, "entropy_at_298_K_J_mol_K": -154.6, "parting": ["Ge–Cl 2.20 Å, order 0.82"], "forming": ["Ge–Si 2.83 Å, order 0.39", "Si–Cl 2.58 Å, order 0.41"], "charge_on_the_first_reactants_atoms_e": 0.04, "structure_Å": "Cl 0.00 0.00 0.00; Ge 1.69 0.80 -1.00; Cl 2.80 -0.45 -2.29; Cl 2.88 2.21 0.19; Cl 0.81 2.21 -2.35; Si 3.32 -0.16 1.11; H 3.28 0.35 2.52; Cl 5.36 -0.28 0.80"}]}], "rates": {"°C": [100, 200, 300, 400], "log10_rate_constant_cm3_per_molecule_and_s": {"ωB97M-V": [-15.2, -15.0, -14.8, -14.7], "PW6B95-D3(BJ)": [-13.5, -13.7, -13.7, -13.7], "PBE0-D3(BJ)": [-12.5, -12.8, -13.0, -13.1], "r²SCAN-D4": [-12.5, -12.8, -13.0, -13.2], "CCSD(T)": [-16.1, -15.7, -15.4, -15.2], "range": [3.6, 2.9, 2.4, 2.1]}, "ωB97M-V_log10_chance_per_collision": [-5.7, -5.5, -5.4, -5.3], "ωB97M-V_limited_at_300_°C_by": "a saddle", "ωB97M-V_tunnelling_factor_at_the_highest_saddle": [1.0, 1.0, 1.0, 1.0]}, "doubts": ["A single product has to lose its energy in collisions, so at a reactor's low pressure the rate can be far lower, or the product may fall apart in another way."], "run_times": ["search over shapes, conformers and spins, with the learned potential OrbMol-v2, 3 runs (3 to 8 atoms): 14 to 17 s each on 4 vCPUs (AMD EPYC).", "ωB97X-D3(BJ) relaxations and vibrations, and single points in four functionals, in PySCF, 2 runs (5 to 8 atoms): 176 to 682 s each on 8 vCPUs (AMD EPYC).", "ωB97X-D3(BJ) relaxations and vibrations, and single points in four functionals, in PySCF (3 atoms): 33 s on 4 vCPUs (AMD EPYC).", "search for a reaction's path, with the learned potential OrbMol-v2, 2 runs (8 atoms): 144 to 217 s each on 16 vCPUs (AMD EPYC).", "ωB97X-D3(BJ) saddle search and vibrations, and single points in four functionals, in PySCF (8 atoms): 1,569 s on 8 vCPUs (AMD EPYC).", "CCSD(T) in a triple-zeta basis, and MP2 in that and a quadruple-zeta one, in PySCF, 2 runs (8 atoms): 817 to 1,414 s each on 16 vCPUs (Intel Xeon).", "CCSD(T) in a triple-zeta basis, and MP2 in that and a quadruple-zeta one, in PySCF (5 atoms): 247 s on 8 vCPUs (AMD EPYC).", "CCSD(T) in a triple-zeta basis, and MP2 in that and a quadruple-zeta one, in PySCF (3 atoms): 40 s on 4 vCPUs (AMD EPYC)."]}